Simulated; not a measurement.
{"material": "I4/mmm CaO₂(001) on R-3c MgCO₃(10-14)", "family": "junctions of semiconductors and insulators", "design": {"substrate": "MgCO3", "film": "CaO2", "fit": 1}, "method": "One abrupt interface between two stoichiometric slabs in vacuum, at 0 K, with the film strained to the substrate. Indices are on the axes of each space group's standard setting. Each crystal was relaxed beforehand in r²SCAN+rVV10 in VASP. The learned potential PET-MAD ranked its faces and endings, and with D3 chose the arrangement, and but for magnetic metals and some other magnets set the film's thinning and inner displacements and each slab's far face, which DFT holds as they are. r²SCAN+rVV10 in our DFT code (PAW, 480 eV, dipole correction) relaxed up to 6 Å on each side of the interface, and the same atoms of each slab alone, for up to three pairs of endings. The values are those of the pair with the highest work of separation less the cost of its two cuts, which is the potential's less what the bare slabs gain in DFT. Band edges are those of the unstrained bulk crystals in HSE06, plus any spin–orbit shift, lined up by the atoms' potentials in each slab's middle, and followed to the interface along any field there.", "check_against_measurements": {"summary": "The valence offsets were compared with published measurements on 103 pairs, whatever face was measured, and the conduction offsets on 40, many of them derived from measured gaps. They were 0.91 and 0.93 eV off (root mean square). Half of the valence offsets were within 0.38 eV, but 19 missed by over 1 eV, and the worst by 3.9 eV. Sorted afterwards, those with a face that is said to be made neutral by a partly filled plane, or with a warning of a field, did no better than predicting no change, and those with a gap of over 6 eV were about 1.2 eV off. The work and the dipole are unchecked. About a fifth of the library was added after this comparison: most of its magnets, ordered alloys and semimetals, every crystal of over 24 atoms, and those with Pr, Nd or a noble gas.", "properties": {"valence offset": {"bar": "missed, with a mean error in a change of 0.92 eV, against a bar of 0.35 and 1.76 for predicting no change", "least_change_taken_as_resolved": "0.95 eV"}, "conduction offset": {"bar": "missed, with a mean error in a change of 0.70 eV, against a bar of 0.35 and 1.42 for predicting no change", "least_change_taken_as_resolved": "0.95 eV"}}}, "known_limit": "Our DFT code often warns that a k-mesh, which is shifted off Γ, lacks the crystal's symmetry. For 107 bulk crystals with that warning, the HSE06 gaps were within 0.1 eV of VASP's. Its effect on the slabs is untested.", "warnings": ["Nothing tests how far the two crystals would react in time, or whether this interface could be grown. Other faces, endings or oxygen contents can give very different values."], "caution": "Some of these results are doubtful; see the notes after them.", "substrate": {"formula": "MgCO3", "space_group": "R-3c", "lattice_lengths_A": [4.619, 4.619, 14.78], "face": "(10-14)", "cells_in_the_ending": 1, "outer_planes_before_relaxing": "O₂, Mg₂C₂O₂ at 0.8 Å, O₂ at 1.5 Å, O₂ at 2.7 Å", "on_the_relaxed_bare_face": "each element's outermost atom lies at a depth of 0.0 Å for O, 0.7 Å for C and 0.8 Å for Mg", "hse06_gap_eV": 7.14, "r2scan_rvv10_gap_without_spin_orbit_coupling_eV": 5.78, "spin_orbit_coupling_included": false, "bare_ionisation_energy_eV": 8.62, "bare_electron_affinity_eV": 1.47}, "film": {"formula": "CaO2", "space_group": "I4/mmm", "lattice_lengths_A": [3.273, 3.273, 6.634], "face": "(001)", "cells_in_the_ending": 1, "outer_planes_before_relaxing": "O, Ca at 0.8 Å, O at 1.5 Å", "on_the_relaxed_bare_face": "each element's outermost atom lies at a depth of 0.0 Å for O and 0.8 Å for Ca", "note": "The lattice lengths are the unstrained crystal's, and the bare levels the strained film's.", "hse06_gap_eV": 5.02, "r2scan_rvv10_gap_without_spin_orbit_coupling_eV": 3.51, "spin_orbit_coupling_included": false, "bare_ionisation_energy_eV": 6.5, "bare_electron_affinity_eV": 1.49}, "fit": "6 cells of CaO₂(001) on 2 of MgCO₃(10-14), with [110] along [1-210], in 67.1 Å² and 248 atoms; the film is strained by +4.6% and −0.2% in the plane and −2.3% along its normal", "values": {"valence_offset_eV": 1.68, "conduction_offset_eV": -0.44, "work_of_separation_J_per_m2": 0.47, "shortest_distance_across_A": 2.09, "interface_dipole_eV": -0.43, "alignment": "straddling (type I), with the lower conduction edge in CaO₂ and the higher valence edge in CaO₂"}, "standard_errors": {}, "definitions": {"valence_offset_eV": "The film's valence edge less the substrate's.", "conduction_offset_eV": "The film's conduction edge less the substrate's.", "work_of_separation_J_per_m2": "The energy to part the interface into two relaxed slabs, with the film still strained.", "shortest_distance_across_A": "The shortest distance between an atom of the substrate and one of the film.", "interface_dipole_eV": "How far joining raises the film's levels against the substrate's, from where a common vacuum level puts them."}, "search": ["the learned potential PET-MAD, with D3's dispersion, relaxed 32 placings, and has a work of separation of 0.47 J/m² for this one", "MgCO₃ ends, before relaxing and in one cell of its face, in O₂, Mg₂C₂O₂ at 0.8 Å, O₂ at 1.5 Å, O₂ at 2.7 Å", "CaO₂ ends, before relaxing and in one cell of its face, in O, Ca at 0.8 Å, O at 1.5 Å"], "other_endings": [], "bonding": "shortest distance across 2.09 Å (O–Mg, the film's atom first); contacts within 1.17 times their covalent radii and 0.7 Å of both atoms' shortest: O–Mg 3.0 per nm² at 2.09–2.25 Å, Ca–O 4.5 per nm² at 2.38–2.60 Å", "structure": {"cell_A": [[4.619, 0.0, 0.0], [0.0, 14.522, 0.0], [0.0, 0.0, 51.2]], "symbols": "O O Mg Mg C C O O O O O O Mg Mg C C O O O O O O Mg Mg C C O O O O O O Mg Mg C C O O O O O O Mg Mg C C O O O O O O Mg Mg C C O O O O O O Mg Mg C C O O O O O O Mg Mg C C O O O O O O Mg Mg C C O O O O O O Mg Mg C C O O O O O O Mg Mg C C O O O O O O Mg Mg C C O O O O O O Mg Mg C C O O O O O O Mg Mg C C O O O O O Ca O O Ca O O Ca O O Ca O O Ca O O Ca O O Ca O O Ca O O Ca O O Ca O O Ca O O Ca O O Ca O O Ca O O Ca O O Ca O O Ca O O Ca O O Ca O O Ca O O Ca O O Ca O O Ca O O Ca O O Ca O O Ca O O Ca O O Ca O O Ca O O Ca O O Ca O O Ca O O Ca O O Ca O O Ca O O Ca O", "substrate_atoms": 140, "positions_from_the_learned_potential_A": [[1.59, 5.14, 6.78], [3.02, 1.51, 6.78], [4.58, 0.52, 7.62], [0.04, 4.15, 7.62], [2.34, 2.32, 7.46], [2.27, 5.95, 7.46], [1.04, 2.32, 7.4], [3.57, 5.95, 7.4], [2.93, 3.18, 8.25], [1.68, 6.81, 8.25], [3.96, 0.83, 9.54], [0.65, 4.46, 9.54], [2.32, 3.46, 10.24], [2.29, 7.09, 10.24], [0.0, 5.28, 10.27], [4.62, 1.65, 10.27], [3.34, 5.28, 10.24], [1.28, 1.65, 10.24], [0.64, 6.1, 11.02], [3.98, 2.47, 11.02], [1.67, 3.76, 12.23], [2.95, 0.13, 12.23], [4.62, 6.4, 12.98], [4.62, 2.77, 12.98], [2.31, 0.95, 12.98], [2.31, 4.58, 12.98], [1.02, 0.95, 12.98], [3.6, 4.58, 12.98], [2.95, 1.77, 13.74], [1.67, 5.4, 13.74], [3.97, 6.7, 14.94], [0.64, 3.07, 14.94], [2.31, 2.08, 15.7], [2.31, 5.71, 15.7], [4.62, 3.89, 15.7], [4.62, 0.26, 15.7], [3.33, 3.89, 15.7], [1.29, 0.26, 15.7], [0.64, 4.71, 16.46], [3.97, 1.08, 16.46], [1.67, 2.38, 17.66], [2.95, 6.01, 17.66], [4.62, 5.01, 18.41], [4.62, 1.38, 18.41], [2.31, 6.83, 18.41], [2.31, 3.2, 18.41], [1.02, 6.83, 18.41], [3.6, 3.2, 18.41], [2.95, 0.39, 19.17], [1.67, 4.02, 19.17], [3.98, 5.28, 20.36], [0.64, 1.68, 20.45], [2.3, 0.69, 21.23], [2.31, 4.29, 21.16], [4.62, 2.49, 21.21], [0.0, 6.12, 21.08], [3.33, 2.48, 21.23], [1.28, 6.11, 21.13], [0.64, 3.31, 21.96], [3.97, 6.98, 21.78], [1.65, 1.0, 23.37], [2.97, 4.66, 23.11], [4.62, 3.72, 23.94], [4.55, 14.49, 24.04], [2.39, 5.57, 23.83], [2.28, 1.9, 24.06], [1.09, 5.56, 23.91], [3.57, 1.86, 24.13], [3.06, 6.42, 24.46], [1.64, 2.82, 24.67], [1.59, 12.4, 6.78], [3.02, 8.77, 6.78], [4.58, 7.78, 7.62], [0.04, 11.41, 7.62], [2.34, 9.58, 7.46], [2.27, 13.21, 7.46], [1.04, 9.58, 7.4], [3.57, 13.21, 7.4], [2.93, 10.44, 8.25], [1.68, 14.07, 8.25], [3.96, 8.09, 9.54], [0.65, 11.72, 9.54], [2.32, 10.72, 10.24], [2.29, 14.35, 10.24], [0.0, 12.54, 10.27], [4.62, 8.91, 10.27], [3.34, 12.54, 10.24], [1.28, 8.91, 10.24], [0.64, 13.36, 11.02], [3.98, 9.73, 11.02], [1.67, 11.02, 12.23], [2.95, 7.39, 12.23], [4.62, 13.66, 12.98], [4.62, 10.03, 12.98], [2.31, 8.21, 12.98], [2.31, 11.84, 12.98], [1.02, 8.21, 12.98], [3.6, 11.84, 12.98], [2.95, 9.03, 13.74], [1.67, 12.66, 13.74], [3.97, 13.96, 14.94], [0.64, 10.33, 14.94], [2.31, 9.34, 15.7], [2.31, 12.97, 15.7], [4.62, 11.15, 15.7], [4.62, 7.52, 15.7], [3.33, 11.15, 15.7], [1.29, 7.52, 15.7], [0.64, 11.97, 16.46], [3.97, 8.34, 16.46], [1.67, 9.64, 17.66], [2.95, 13.27, 17.66], [4.62, 12.28, 18.41], [4.62, 8.64, 18.41], [2.31, 14.09, 18.41], [2.31, 10.46, 18.41], [1.02, 14.09, 18.41], [3.6, 10.46, 18.41], [2.95, 7.65, 19.17], [1.67, 11.28, 19.17], [3.98, 12.62, 20.43], [0.64, 8.95, 20.34], [2.31, 7.95, 21.07], [2.32, 11.6, 21.12], [0.0, 9.77, 21.08], [4.61, 13.41, 21.22], [3.34, 9.77, 21.11], [1.28, 13.41, 21.23], [0.66, 10.59, 21.82], [3.96, 14.19, 22.01], [1.7, 8.27, 23.0], [2.87, 11.76, 23.15], [0.03, 10.81, 23.7], [0.02, 7.3, 23.64], [2.26, 12.58, 23.94], [2.29, 9.04, 23.84], [0.97, 12.57, 24.01], [3.58, 9.08, 23.87], [2.93, 13.38, 24.65], [1.6, 9.75, 24.64], [4.46, 1.46, 44.42], [2.16, 1.62, 43.62], [4.47, 1.76, 42.95], [2.16, 1.84, 41.17], [4.46, 1.61, 40.44], [2.15, 1.41, 39.74], [4.46, 1.41, 37.99], [2.15, 1.41, 37.25], [4.46, 1.41, 36.5], [2.15, 1.41, 34.75], [4.46, 1.41, 34.01], [2.15, 1.41, 33.26], [4.46, 1.41, 31.51], [2.17, 1.61, 30.67], [4.5, 1.84, 30.08], [2.23, 1.19, 28.35], [4.54, 1.66, 27.75], [2.25, 1.89, 27.04], [4.46, 6.3, 44.42], [2.16, 6.46, 43.62], [4.47, 6.6, 42.95], [2.16, 6.68, 41.17], [4.46, 6.45, 40.44], [2.15, 6.25, 39.74], [4.46, 6.25, 37.99], [2.15, 6.25, 37.25], [4.46, 6.25, 36.5], [2.15, 6.25, 34.75], [4.46, 6.25, 34.01], [2.15, 6.25, 33.26], [4.46, 6.25, 31.51], [2.14, 6.43, 30.67], [4.44, 6.61, 30.07], [2.1, 6.0, 28.28], [4.4, 6.42, 27.67], [2.07, 6.71, 26.97], [2.15, 3.88, 44.42], [4.47, 4.04, 43.62], [2.16, 4.18, 42.95], [4.47, 4.26, 41.17], [2.15, 4.03, 40.44], [4.46, 3.83, 39.74], [2.15, 3.83, 37.99], [4.46, 3.83, 37.25], [2.15, 3.83, 36.5], [4.46, 3.83, 34.75], [2.15, 3.83, 34.01], [4.46, 3.83, 33.26], [2.15, 3.83, 31.51], [4.46, 4.0, 30.94], [2.16, 4.13, 30.05], [4.46, 3.98, 27.5], [2.11, 4.22, 26.73], [4.39, 4.56, 26.11], [4.46, 11.14, 44.42], [2.16, 11.3, 43.62], [4.47, 11.44, 42.95], [2.16, 11.52, 41.17], [4.46, 11.29, 40.44], [2.15, 11.09, 39.74], [4.46, 11.09, 37.99], [2.15, 11.09, 37.25], [4.46, 11.09, 36.5], [2.15, 11.09, 34.75], [4.46, 11.09, 34.01], [2.15, 11.09, 33.26], [4.46, 11.09, 31.51], [2.15, 11.29, 30.72], [4.46, 11.54, 30.09], [2.14, 11.0, 28.32], [4.46, 11.29, 27.78], [2.19, 11.56, 26.93], [2.15, 8.72, 44.42], [4.47, 8.88, 43.62], [2.16, 9.02, 42.95], [4.47, 9.1, 41.17], [2.15, 8.87, 40.44], [4.46, 8.67, 39.74], [2.15, 8.67, 37.99], [4.46, 8.67, 37.25], [2.15, 8.67, 36.5], [4.46, 8.67, 34.75], [2.15, 8.67, 34.01], [4.46, 8.67, 33.26], [2.15, 8.67, 31.51], [4.45, 8.84, 30.78], [2.14, 9.03, 30.06], [4.43, 8.77, 28.13], [2.1, 9.07, 27.07], [4.41, 9.2, 26.69], [2.15, 13.56, 44.42], [4.47, 13.72, 43.62], [2.16, 13.86, 42.95], [4.47, 13.94, 41.17], [2.15, 13.71, 40.44], [4.46, 13.51, 39.74], [2.15, 13.51, 37.99], [4.46, 13.51, 37.25], [2.15, 13.51, 36.5], [4.46, 13.51, 34.75], [2.15, 13.51, 34.01], [4.46, 13.51, 33.26], [2.15, 13.51, 31.51], [4.47, 13.68, 30.96], [2.17, 13.84, 30.05], [4.55, 13.69, 27.35], [2.25, 13.95, 26.86], [0.12, 0.07, 26.16]], "relaxed_positions_A": [[1.59, 5.14, 6.78], [3.02, 1.51, 6.78], [4.58, 0.52, 7.62], [0.04, 4.15, 7.62], [2.34, 2.32, 7.46], [2.27, 5.95, 7.46], [1.04, 2.32, 7.4], [3.57, 5.95, 7.4], [2.93, 3.18, 8.25], [1.68, 6.81, 8.25], [3.96, 0.83, 9.54], [0.65, 4.46, 9.54], [2.32, 3.46, 10.24], [2.29, 7.09, 10.24], [0.0, 5.28, 10.27], [4.62, 1.65, 10.27], [3.34, 5.28, 10.24], [1.28, 1.65, 10.24], [0.64, 6.1, 11.02], [3.98, 2.47, 11.02], [1.67, 3.76, 12.23], [2.95, 0.13, 12.23], [4.62, 6.4, 12.98], [4.62, 2.77, 12.98], [2.31, 0.95, 12.98], [2.31, 4.58, 12.98], [1.02, 0.95, 12.98], [3.6, 4.58, 12.98], [2.95, 1.77, 13.74], [1.67, 5.4, 13.74], [3.97, 6.7, 14.94], [0.64, 3.07, 14.94], [2.31, 2.08, 15.7], [2.31, 5.71, 15.7], [4.62, 3.89, 15.7], [4.62, 0.26, 15.7], [3.33, 3.89, 15.7], [1.29, 0.26, 15.7], [0.64, 4.71, 16.46], [3.97, 1.08, 16.46], [1.67, 2.38, 17.66], [2.95, 6.01, 17.66], [4.62, 5.01, 18.41], [4.62, 1.38, 18.41], [2.31, 6.83, 18.41], [2.31, 3.2, 18.41], [1.02, 6.83, 18.41], [3.6, 3.2, 18.41], [2.95, 0.39, 19.17], [1.67, 4.02, 19.17], [3.98, 5.28, 20.36], [0.64, 1.68, 20.44], [2.3, 0.7, 21.25], [2.31, 4.29, 21.17], [4.62, 2.5, 21.2], [0.0, 6.12, 21.08], [3.33, 2.48, 21.21], [1.29, 6.12, 21.11], [0.64, 3.32, 21.95], [3.98, 6.98, 21.78], [1.66, 1.0, 23.33], [2.98, 4.67, 23.11], [4.61, 3.73, 23.97], [4.56, 14.49, 24.05], [2.38, 5.58, 23.82], [2.29, 1.89, 24.03], [1.09, 5.57, 23.89], [3.58, 1.86, 24.09], [3.04, 6.45, 24.44], [1.65, 2.81, 24.64], [1.59, 12.4, 6.78], [3.02, 8.77, 6.78], [4.58, 7.78, 7.62], [0.04, 11.41, 7.62], [2.34, 9.58, 7.46], [2.27, 13.21, 7.46], [1.04, 9.58, 7.4], [3.57, 13.21, 7.4], [2.93, 10.44, 8.25], [1.68, 14.07, 8.25], [3.96, 8.09, 9.54], [0.65, 11.72, 9.54], [2.32, 10.72, 10.24], [2.29, 14.35, 10.24], [0.0, 12.54, 10.27], [4.62, 8.91, 10.27], [3.34, 12.54, 10.24], [1.28, 8.91, 10.24], [0.64, 13.36, 11.02], [3.98, 9.73, 11.02], [1.67, 11.02, 12.23], [2.95, 7.39, 12.23], [4.62, 13.66, 12.98], [4.62, 10.03, 12.98], [2.31, 8.21, 12.98], [2.31, 11.84, 12.98], [1.02, 8.21, 12.98], [3.6, 11.84, 12.98], [2.95, 9.03, 13.74], [1.67, 12.66, 13.74], [3.97, 13.96, 14.94], [0.64, 10.33, 14.94], [2.31, 9.34, 15.7], [2.31, 12.97, 15.7], [4.62, 11.15, 15.7], [4.62, 7.52, 15.7], [3.33, 11.15, 15.7], [1.29, 7.52, 15.7], [0.64, 11.97, 16.46], [3.97, 8.34, 16.46], [1.67, 9.64, 17.66], [2.95, 13.27, 17.66], [4.62, 12.28, 18.41], [4.62, 8.64, 18.41], [2.31, 14.09, 18.41], [2.31, 10.46, 18.41], [1.02, 14.09, 18.41], [3.6, 10.46, 18.41], [2.95, 7.65, 19.17], [1.67, 11.28, 19.17], [3.98, 12.62, 20.42], [0.64, 8.95, 20.33], [2.31, 7.95, 21.07], [2.32, 11.6, 21.13], [-0.0, 9.77, 21.08], [4.61, 13.41, 21.21], [3.34, 9.77, 21.09], [1.28, 13.41, 21.21], [0.65, 10.59, 21.82], [3.97, 14.19, 21.99], [1.69, 8.27, 22.98], [2.88, 11.76, 23.13], [0.02, 10.81, 23.72], [0.02, 7.3, 23.66], [2.26, 12.58, 23.92], [2.29, 9.05, 23.82], [0.97, 12.57, 23.98], [3.58, 9.08, 23.85], [2.92, 13.39, 24.63], [1.6, 9.76, 24.62], [4.46, 1.45, 44.34], [2.16, 1.61, 43.53], [4.47, 1.76, 42.86], [2.16, 1.83, 41.08], [4.47, 1.6, 40.36], [2.16, 1.4, 39.66], [4.46, 1.4, 37.91], [2.16, 1.4, 37.16], [4.47, 1.4, 36.42], [2.16, 1.4, 34.67], [4.47, 1.4, 33.92], [2.16, 1.4, 33.18], [4.46, 1.4, 31.43], [2.17, 1.61, 30.59], [4.49, 1.84, 30.01], [2.22, 1.17, 28.29], [4.53, 1.65, 27.7], [2.24, 1.88, 26.98], [4.46, 6.29, 44.34], [2.16, 6.45, 43.53], [4.47, 6.6, 42.86], [2.16, 6.67, 41.08], [4.47, 6.44, 40.36], [2.16, 6.24, 39.66], [4.46, 6.24, 37.91], [2.16, 6.24, 37.16], [4.47, 6.24, 36.42], [2.16, 6.24, 34.67], [4.47, 6.24, 33.92], [2.16, 6.24, 33.18], [4.46, 6.24, 31.43], [2.14, 6.43, 30.59], [4.44, 6.62, 29.99], [2.09, 6.0, 28.23], [4.4, 6.41, 27.63], [2.08, 6.69, 26.9], [2.15, 3.87, 44.34], [4.47, 4.03, 43.53], [2.16, 4.18, 42.86], [4.47, 4.25, 41.08], [2.16, 4.02, 40.36], [4.47, 3.82, 39.66], [2.16, 3.82, 37.91], [4.47, 3.82, 37.16], [2.16, 3.82, 36.42], [4.46, 3.82, 34.67], [2.16, 3.82, 33.92], [4.47, 3.82, 33.18], [2.16, 3.82, 31.43], [4.46, 4.01, 30.87], [2.16, 4.12, 29.97], [4.44, 3.98, 27.45], [2.11, 4.2, 26.73], [4.38, 4.55, 26.05], [4.46, 11.13, 44.34], [2.16, 11.29, 43.53], [4.47, 11.44, 42.86], [2.16, 11.51, 41.08], [4.47, 11.28, 40.36], [2.16, 11.08, 39.66], [4.46, 11.08, 37.91], [2.16, 11.08, 37.16], [4.47, 11.08, 36.42], [2.16, 11.08, 34.67], [4.47, 11.08, 33.92], [2.16, 11.08, 33.18], [4.46, 11.08, 31.43], [2.16, 11.28, 30.64], [4.47, 11.55, 30.01], [2.16, 10.99, 28.26], [4.47, 11.26, 27.72], [2.19, 11.52, 26.86], [2.15, 8.71, 44.34], [4.47, 8.87, 43.53], [2.16, 9.02, 42.86], [4.47, 9.09, 41.08], [2.16, 8.86, 40.36], [4.47, 8.66, 39.66], [2.16, 8.66, 37.91], [4.47, 8.66, 37.16], [2.16, 8.66, 36.42], [4.46, 8.66, 34.67], [2.16, 8.66, 33.92], [4.47, 8.66, 33.18], [2.16, 8.66, 31.43], [4.46, 8.84, 30.71], [2.14, 9.02, 29.98], [4.42, 8.78, 28.07], [2.11, 9.03, 27.06], [4.42, 9.16, 26.62], [2.15, 13.55, 44.34], [4.47, 13.71, 43.53], [2.16, 13.86, 42.86], [4.47, 13.93, 41.08], [2.16, 13.7, 40.36], [4.47, 13.5, 39.66], [2.16, 13.5, 37.91], [4.47, 13.5, 37.16], [2.16, 13.5, 36.42], [4.46, 13.5, 34.67], [2.16, 13.5, 33.92], [4.47, 13.5, 33.18], [2.16, 13.5, 31.43], [4.47, 13.68, 30.88], [2.17, 13.84, 29.98], [4.55, 13.65, 27.29], [2.24, 13.91, 26.85], [0.13, 0.06, 26.13]], "largest_force_eV_per_A": 0.107}, "notes_on_the_results": {"warnings": ["The joined cell has rearranged, moving an atom of O in CaO₂ by 1.3 Å, and another search could end elsewhere.", "The comparison with measurements had no search of the whole zone, and took every spin–orbit shift from r²SCAN, so it doesn't test how the edges of CaO₂ are found here."]}, "run_times": ["structure search with the learned potential PET-MAD and D3 (248 atoms): 1,517 s on 16 vCPUs (AMD EPYC).", "r²SCAN+rVV10 potentials and edges of a bulk crystal in our DFT code, 2 runs (3 to 10 atoms): 4 to 5 s each on 16 vCPUs (AMD EPYC).", "HSE06 band edges of a bulk crystal in our DFT code, 2 runs (3 to 10 atoms): 6 to 7 s each on 16 vCPUs (AMD EPYC).", "r²SCAN+rVV10 relaxation of a slab in our DFT code, 4 runs (108 to 248 atoms): 318 to 2,571 s each on 16 vCPUs (Intel Xeon).", "r²SCAN+rVV10 single point of a slab in our DFT code, 3 runs (108 to 248 atoms): 78 to 820 s each on 16 vCPUs (AMD EPYC, Intel Xeon).", "HSE06 band edges of MgCO₃, at listed points and over the zone, in our DFT code (10 atoms): 12 s on 16 vCPUs (AMD EPYC).", "HSE06 band edges of CaO₂, at listed points and over the zone, in our DFT code (3 atoms): 11 s on 16 vCPUs (AMD EPYC)."]}